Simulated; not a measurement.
{"series": "The size of vanadium on a site of Ga in crystals with a gap, at the charge 0", "what_changes": "the host", "about": "These values are gathered from the members' own records, and the series may have further members that aren't given here. A pair of members is compared in the methods that have both. The methods disagree on it if two put it in opposite orders, each by more than any stated margin, and it's otherwise too close to tell if one is within that margin. Signs are counted likewise. A percentage is null where the mean size is within the margin. Agreement between methods doesn't show that they're right.", "quantities": [{"quantity": "the relaxation volume, in Å³", "methods_and_checks": ["Plane-wave PAW DFT, from supercells' stresses, with each method on its own lattice. Against measurements, and as a share of their mean size, HSE06 missed the volumes of 12 dopants in Si, Ge, GaAs and diamond by 20% on average, the pressure shifts of 16 levels in Si, Ge, GaAs and InP by 19%, and the traceless dipoles of 6 defects in Si and diamond by 26%, with every clear sign right. Most of those levels' shifts are largely the band's own. No other host was checked, and so no oxide or nitride."], "members": [{"member": "In0.5Ga0.5As ordered in (001) planes", "HSE06": 1.3, "DD-r²SCAN": 1.5, "r²SCAN": 0.9}, {"member": "crystalline InGaZnO4 with Ga and Zn ordered", "HSE06": 1.7, "DD-r²SCAN": 2.1, "r²SCAN": 1.8}, {"member": "zinc-blende GaAs", "HSE06": 2.1, "DD-r²SCAN": 2.3, "r²SCAN": 1.8}, {"member": "zinc-blende GaP", "HSE06": 2.2, "DD-r²SCAN": 2.4, "r²SCAN": 1.9}, {"member": "zinc-blende GaSb", "HSE06": 3.2, "DD-r²SCAN": 3.3, "r²SCAN": 2.7}, {"member": "β-Ga2O3", "HSE06": 1.5, "DD-r²SCAN": 1.9, "r²SCAN": 1.7}], "agreement": {"margin": 0.7, "all methods": {"on_each_member's_sign": {"agree": 6, "disagree": 0}, "on_each_pair's_order": {"agree": 7, "disagree": 0, "too_close_to_tell": 8}}, "DD-r²SCAN against HSE06": {"on_each_member's_sign": {"agree": 6, "disagree": 0}, "on_each_pair's_order": {"agree": 7, "disagree": 0, "too_close_to_tell": 8}, "mean_difference": 0.25, "mean_absolute_difference_as_percent_of_the_mean_size": 12.5, "mean_absolute_difference_in_changes_between_members_as_percent_of_their_mean_size": 17.5}, "r²SCAN against HSE06": {"on_each_member's_sign": {"agree": 6, "disagree": 0}, "on_each_pair's_order": {"agree": 7, "disagree": 0, "too_close_to_tell": 8}, "mean_difference": -0.2, "mean_absolute_difference_as_percent_of_the_mean_size": 15.0, "mean_absolute_difference_in_changes_between_members_as_percent_of_their_mean_size": 41.7}}}]}